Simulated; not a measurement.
{"formula": "RaPaO2N", "space_group": "P4/mmm", "property": "effective masses", "method": {"name": "r²SCAN without spin–orbit coupling or phonons, as the bare bands' conductivity masses, averaged over each edge's carriers at 300 K", "program": "The DFT code and BoltzTraP2 26.3.1"}, "notes": ["A carrier's mass is the harmonic mean over directions.", "The distance to the next band is the least at one k-point, among the states within 0.1 eV of the edge.", "In reality an actinide's 5f bands are much changed by spin–orbit coupling and by correlation, which are left out, so the figures for any edge that is made of them are only a rough guide.", "The remaining notes are on the crystal's structure and ground state.", "Nearly all the compounds of Ra from which the hull is built are copies of like elements' compounds, so a missing competing phase is likelier than usual.", "Few compounds of Pa have been made, so a missing competing phase is likelier than usual.", "Where empty 5f levels set the gap, that in r²SCAN can be far narrower than a hybrid functional's, and we haven't tested it against measurement.", "With spin–orbit coupling a gap in r²SCAN is usually too narrow, so it needn't be nearer the real one than the gap without."], "caution": "Some of these results are doubtful; see the notes after them.", "structure": {"cell": {"a": 4.505, "c": 4.365}, "sites": [["Ra", "1a", 0, 0, 0], ["Pa", "1d", 0.5, 0.5, 0.5], ["O", "2e", 0, 0.5, 0.5], ["N", "1c", 0.5, 0.5, 0]], "relaxed_in": "r²SCAN", "starting_structure": "a guess, made by putting other elements into a known structure and scaling its cell"}, "values": {"electron_mass_mₑ": 5.9, "electron_masses_by_direction_mₑ": {"in the ab plane": 5.4, "along c": 7.2}, "electron_density_of_states_mass_mₑ": 6.8, "effective_density_of_conduction_states_at_300_K_per_cm3": 4.4e+20, "conduction_bottom_at": "A", "distance_to_the_next_conduction_band_eV": 0.19, "hole_mass_mₑ": 0.94, "hole_masses_by_direction_mₑ": {"in the ab plane": 3.4, "along c": 0.38}, "hole_density_of_states_mass_mₑ": 1.5, "effective_density_of_valence_states_at_300_K_per_cm3": 4.7e+19, "valence_top_at": "Γ", "distance_to_the_next_valence_band_eV": 0.98}, "ground_state": {"method": "r²SCAN", "program": "dft", "energy_above_hull_meV_per_atom": 0, "magnetic_order": "none"}, "notes_on_the_results": {"on_the_method": {"known_error": "We have no test on bands as narrow as its electrons', whose masses depend strongly on the functional, and whose real carriers often hop as small polarons."}}, "run_times": {"this_property": ["r²SCAN single point with band energies, 6 runs (5 atoms, 96 k-points): from 12 s (bands at 70 k-points) to 31 s (bands at 320 k-points) on 4 vCPUs (Intel Xeon), summing to 2.2 min.", "BoltzTraP2, band interpolation and Boltzmann transport (5 atoms, 8 bands, 684 irreducible k-points): 43 s on 4 vCPUs (AMD EPYC).", "Together these used 12 vCPU-minutes."]}}